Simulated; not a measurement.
{"material": "P2₁/c Ca₃WO₆(10-1) on Pnma Sb₂Se₃(100)", "family": "junctions of semiconductors and insulators", "design": {"substrate": "Sb2Se3", "film": "Ca3WO6", "fit": 1}, "method": "One abrupt interface between two stoichiometric slabs in vacuum, at 0 K, with the film strained to the substrate. Indices are on the axes of each space group's standard setting. Each crystal was relaxed beforehand in r²SCAN+rVV10 in VASP. The learned potential PET-MAD ranked its faces and endings, and with D3 chose the arrangement, and but for magnetic metals and some other magnets set the film's thinning and inner displacements and each slab's far face, which DFT holds as they are. r²SCAN+rVV10 in our DFT code (PAW, 480 eV, dipole correction) relaxed up to 6 Å on each side of the interface, and the same atoms of each slab alone, for up to three pairs of endings. The values are those of the pair with the highest work of separation less the cost of its two cuts, which is the potential's less what the bare slabs gain in DFT. Band edges are those of the unstrained bulk crystals in HSE06, plus any spin–orbit shift from r²SCAN in VASP, lined up by the atoms' potentials in each slab's middle, and followed to the interface along any field there.", "check_against_measurements": {"summary": "The valence offsets were compared with published measurements on 103 pairs, whatever face was measured, and the conduction offsets on 40, many of them derived from measured gaps. They were 0.91 and 0.93 eV off (root mean square). Half of the valence offsets were within 0.38 eV, but 19 missed by over 1 eV, and the worst by 3.9 eV. Sorted afterwards, those with a face that is said to be made neutral by a partly filled plane, or with a warning of a field, did no better than predicting no change, and those with a gap of over 6 eV were about 1.2 eV off. The work and the dipole are unchecked. About a fifth of the library was added after this comparison: most of its magnets, ordered alloys and semimetals, every crystal of over 24 atoms, and those with Pr, Nd or a noble gas.", "properties": {"valence offset": {"bar": "missed, with a mean error in a change of 0.92 eV, against a bar of 0.35 and 1.76 for predicting no change", "least_change_taken_as_resolved": "0.95 eV"}, "conduction offset": {"bar": "missed, with a mean error in a change of 0.70 eV, against a bar of 0.35 and 1.42 for predicting no change", "least_change_taken_as_resolved": "0.95 eV"}}}, "warnings": ["Nothing tests how far the two crystals would react in time, or whether this interface could be grown. Other faces, endings or oxygen contents can give very different values."], "substrate": {"formula": "Sb2Se3", "space_group": "Pnma", "lattice_lengths_A": [11.993, 3.991, 11.636], "face": "(100)", "cells_in_the_ending": 1, "outer_planes_before_relaxing": "Se, SbSe at 0.9 Å, SbSe at 2.0 Å, SbSe at 3.0 Å", "on_the_relaxed_bare_face": "each element's outermost atom lies at a depth of 0.0 Å for Se and 0.9 Å for Sb", "hse06_gap_eV": 1.34, "r2scan_rvv10_gap_without_spin_orbit_coupling_eV": 1.12, "spin_orbit_coupling_included": true, "bare_ionisation_energy_eV": 5.47, "bare_electron_affinity_eV": 4.13}, "film": {"formula": "Ca3WO6", "space_group": "P2_1/c", "lattice_lengths_A": [5.518, 5.811, 9.664], "face": "(10-1)", "cells_in_the_ending": 1, "outer_planes_before_relaxing": "O₂, O at 0.5 Å, Ca₃W at 1.2 Å, O₂ at 2.0 Å", "on_the_relaxed_bare_face": "each element's outermost atom lies at a depth of 0.0 Å for O, 0.6 Å for Ca and 1.0 Å for W", "note": "The lattice lengths are the unstrained crystal's, and the bare levels the strained film's.", "hse06_gap_eV": 4.62, "r2scan_rvv10_gap_without_spin_orbit_coupling_eV": 3.63, "spin_orbit_coupling_included": true, "bare_ionisation_energy_eV": 7.21, "bare_electron_affinity_eV": 2.59}, "fit": "2 cells of Ca₃WO₆(10-1) on 2 of Sb₂Se₃(100), with [101] along [010], in 92.9 Å² and 220 atoms; the film is strained by +0.2% and +0.1% in the plane and +0.0% along its normal", "values": {"valence_offset_eV": -2.29, "conduction_offset_eV": 0.98, "work_of_separation_J_per_m2": 0.52, "shortest_distance_across_A": 2.04, "interface_dipole_eV": -0.56, "alignment": "straddling (type I), with the lower conduction edge in Sb₂Se₃ and the higher valence edge in Sb₂Se₃"}, "standard_errors": {}, "definitions": {"valence_offset_eV": "The film's valence edge less the substrate's.", "conduction_offset_eV": "The film's conduction edge less the substrate's.", "work_of_separation_J_per_m2": "The energy to part the interface into two relaxed slabs, with the film still strained.", "shortest_distance_across_A": "The shortest distance between an atom of the substrate and one of the film.", "interface_dipole_eV": "How far joining raises the film's levels against the substrate's, from where a common vacuum level puts them."}, "search": ["the learned potential PET-MAD, with D3's dispersion, relaxed 32 placings of 2 pairs of endings, and has a work of separation of 0.54 J/m² for this one", "Sb₂Se₃ ends, before relaxing and in one cell of its face, in Se, SbSe at 0.9 Å, SbSe at 2.0 Å, SbSe at 3.0 Å", "Ca₃WO₆ ends, before relaxing and in one cell of its face, in O₂, O at 0.5 Å, Ca₃W at 1.2 Å, O₂ at 2.0 Å"], "other_endings": ["in the same DFT with Ca₃WO₆ ending in O, O₂ at 0.8 Å, Ca₃W at 1.6 Å, O₂ at 2.3 Å (the cut goes through a plane of O₂, and leaves it partly filled, with O), which ranks 0.21 J/m² behind: valence offset −2.25 eV, conduction offset +1.03 eV, dipole −0.22 eV and work of separation 0.40 J/m², with a bare ionisation energy of 7.50 eV for Ca₃WO₆ and O–Sb nearest across (its joined cell's furthest atom, of Sb, moved 0.63 Å)"], "bonding": "shortest distance across 2.04 Å (O–Sb, the film's atom first); contacts within 1.17 times their covalent radii and 0.7 Å of both atoms' shortest: O–Sb 1.1 per nm² at 2.04 Å, Ca–Se 6.5 per nm² at 2.92–3.34 Å, W–Se 1.1 per nm² at 2.95 Å", "structure": {"cell_A": [[7.983, 0.0, 0.0], [0.0, 11.636, 0.0], [0.0, 0.0, 57.6]], "symbols": "Se Sb Se Se Sb Sb Se Se Sb Se Se Sb Se Se Sb Sb Se Se Sb Se Se Sb Se Se Sb Sb Se Se Sb Se Se Sb Se Se Sb Sb Se Se Sb Se Se Sb Se Se Sb Sb Se Se Sb Se Se Sb Se Se Sb Sb Se Se Sb Se Se Sb Se Se Sb Sb Se Se Sb Se Se Sb Se Se Sb Sb Se Se Sb Se O O O Ca Ca W Ca O O O O O O Ca Ca W Ca O O O O O O Ca Ca W Ca O O O O O O Ca Ca W Ca O O O O O O Ca Ca W Ca O O O O O O Ca Ca W Ca O O O O O O Ca Ca W Ca O O O O O O Ca Ca W Ca O O O O O O Ca Ca W Ca O O O O O O Ca Ca W Ca O O O O O O Ca Ca W Ca O O O O O O Ca Ca W Ca O O O O O O Ca Ca W Ca O O O O O O Ca Ca W Ca O O O", "substrate_atoms": 80, "positions_from_the_learned_potential_A": [[0.99, 2.22, 7.24], [2.99, 0.53, 8.12], [2.99, 5.28, 8.06], [1.0, 10.08, 9.24], [0.99, 4.04, 9.31], [2.99, 7.88, 10.22], [2.99, 1.49, 10.5], [0.99, 6.42, 11.33], [0.99, 11.21, 11.57], [2.99, 9.39, 12.39], [1.0, 3.57, 13.35], [2.99, 5.38, 14.13], [2.99, 0.63, 14.34], [1.0, 7.3, 15.23], [1.0, 2.0, 15.51], [2.99, 9.64, 16.23], [2.99, 4.33, 16.51], [1.0, 11.0, 17.4], [1.0, 6.26, 17.61], [2.99, 8.07, 18.39], [1.0, 2.25, 19.35], [2.99, 0.44, 20.12], [2.99, 5.18, 20.34], [1.0, 10.15, 21.23], [1.0, 3.82, 21.51], [2.99, 7.81, 22.23], [2.99, 1.49, 22.51], [1.0, 6.45, 23.4], [1.0, 11.2, 23.61], [2.99, 9.39, 24.39], [0.99, 3.67, 25.34], [2.86, 5.64, 26.21], [2.89, 0.65, 26.33], [0.94, 7.21, 27.31], [0.95, 2.24, 27.51], [2.83, 10.18, 28.04], [3.02, 4.31, 28.52], [0.88, 11.15, 29.58], [1.41, 5.81, 30.06], [2.93, 8.03, 30.24], [4.99, 2.22, 7.24], [6.98, 0.53, 8.12], [6.98, 5.28, 8.06], [4.99, 10.08, 9.24], [4.98, 4.04, 9.31], [6.98, 7.88, 10.22], [6.98, 1.49, 10.5], [4.99, 6.42, 11.33], [4.98, 11.21, 11.57], [6.99, 9.39, 12.39], [4.99, 3.57, 13.35], [6.99, 5.38, 14.13], [6.99, 0.63, 14.34], [4.99, 7.3, 15.23], [4.99, 2.0, 15.51], [6.99, 9.64, 16.23], [6.99, 4.33, 16.51], [4.99, 11.0, 17.4], [4.99, 6.26, 17.61], [6.99, 8.07, 18.39], [4.99, 2.25, 19.35], [6.99, 0.44, 20.12], [6.99, 5.18, 20.34], [4.99, 10.15, 21.23], [4.99, 3.82, 21.51], [6.99, 7.81, 22.23], [6.99, 1.49, 22.51], [4.99, 6.45, 23.4], [4.99, 11.2, 23.61], [6.99, 9.39, 24.39], [4.92, 3.64, 25.29], [7.02, 5.57, 26.25], [6.96, 0.68, 26.36], [4.99, 7.37, 27.28], [5.04, 2.25, 27.41], [6.88, 10.1, 28.18], [6.93, 4.18, 28.5], [4.82, 11.17, 29.48], [5.11, 6.54, 29.73], [6.94, 8.23, 30.43], [2.82, 3.75, 50.36], [6.69, 3.15, 50.14], [0.41, 1.1, 50.16], [4.75, 4.49, 49.6], [2.67, 1.72, 49.68], [6.77, 1.49, 49.36], [0.83, 4.53, 49.72], [5.01, 6.85, 49.74], [6.98, 5.52, 48.56], [2.27, 5.55, 48.12], [6.89, 2.18, 47.67], [2.05, 2.77, 47.66], [4.44, 3.93, 47.37], [0.76, 6.86, 46.73], [6.68, 4.29, 46.71], [2.65, 4.31, 46.73], [4.69, 1.76, 46.43], [0.88, 4.62, 46.03], [3.29, 5.88, 45.72], [6.25, 6.15, 45.47], [3.08, 3.27, 45.12], [6.11, 2.98, 44.85], [0.49, 1.69, 44.57], [4.64, 4.63, 44.02], [2.69, 1.38, 43.93], [6.68, 1.38, 43.93], [0.74, 3.95, 43.84], [4.89, 6.88, 43.29], [7.25, 5.6, 43.01], [2.29, 5.3, 42.74], [7.09, 2.4, 42.36], [2.13, 2.69, 42.09], [4.49, 3.98, 41.81], [0.66, 6.85, 41.26], [6.69, 4.29, 41.17], [2.7, 4.29, 41.17], [4.75, 1.73, 41.08], [0.91, 4.61, 40.54], [3.28, 5.89, 40.25], [6.3, 6.18, 39.99], [3.11, 3.27, 39.6], [6.14, 2.98, 39.33], [0.52, 1.69, 39.05], [4.67, 4.63, 38.51], [2.72, 1.38, 38.41], [6.71, 1.38, 38.41], [0.77, 3.95, 38.32], [4.92, 6.88, 37.77], [7.28, 5.6, 37.5], [2.33, 5.3, 37.23], [7.2, 2.43, 36.89], [2.22, 2.66, 36.55], [4.53, 3.96, 36.28], [0.72, 6.89, 35.82], [6.72, 4.24, 35.69], [2.75, 4.31, 35.64], [4.52, 1.72, 35.67], [0.95, 4.62, 35.06], [3.28, 5.94, 34.84], [6.54, 6.31, 34.78], [3.12, 3.27, 34.04], [6.52, 3.21, 33.67], [0.45, 1.69, 32.72], [4.72, 4.24, 32.58], [2.8, 1.14, 32.69], [6.63, 1.32, 33.03], [0.7, 3.98, 32.92], [4.95, 6.7, 32.57], [7.21, 5.53, 32.16], [2.37, 5.03, 31.68], [2.82, 9.57, 50.36], [6.69, 8.97, 50.14], [0.41, 6.91, 50.16], [4.75, 10.31, 49.6], [2.67, 7.54, 49.68], [6.77, 7.31, 49.36], [0.83, 10.34, 49.72], [5.01, 1.04, 49.74], [6.98, 11.34, 48.56], [2.27, 11.36, 48.12], [6.89, 7.99, 47.67], [2.05, 8.59, 47.66], [4.44, 9.75, 47.37], [0.76, 1.04, 46.73], [6.68, 10.11, 46.71], [2.65, 10.13, 46.73], [4.69, 7.58, 46.43], [0.88, 10.43, 46.03], [3.29, 0.06, 45.72], [6.25, 0.33, 45.47], [3.08, 9.09, 45.12], [6.11, 8.8, 44.85], [0.49, 7.51, 44.57], [4.64, 10.45, 44.02], [2.69, 7.2, 43.93], [6.68, 7.2, 43.93], [0.74, 9.76, 43.84], [4.89, 1.06, 43.29], [7.25, 11.42, 43.01], [2.29, 11.12, 42.74], [7.09, 8.22, 42.36], [2.13, 8.5, 42.09], [4.49, 9.8, 41.81], [0.66, 1.04, 41.26], [6.69, 10.11, 41.17], [2.7, 10.11, 41.17], [4.75, 7.55, 41.08], [0.91, 10.42, 40.54], [3.28, 0.07, 40.25], [6.3, 0.37, 39.99], [3.11, 9.09, 39.6], [6.14, 8.8, 39.33], [0.52, 7.51, 39.05], [4.67, 10.45, 38.51], [2.72, 7.2, 38.41], [6.71, 7.2, 38.41], [0.77, 9.76, 38.32], [4.92, 1.06, 37.77], [7.28, 11.42, 37.5], [2.33, 11.12, 37.23], [7.11, 8.26, 36.85], [2.16, 8.54, 36.58], [4.53, 9.87, 36.26], [0.77, 0.95, 35.91], [6.7, 10.13, 35.54], [2.74, 10.11, 35.58], [4.72, 7.61, 35.61], [0.93, 10.43, 34.94], [3.15, 0.16, 34.77], [6.42, 0.71, 34.73], [3.21, 8.99, 34.15], [6.16, 8.77, 33.72], [0.55, 7.59, 33.34], [4.66, 9.84, 32.25], [2.72, 7.0, 32.95], [6.73, 7.02, 33.13], [0.79, 9.94, 32.62], [5.04, 1.76, 32.21], [6.72, 11.29, 32.29], [2.7, 10.8, 31.99]], "relaxed_positions_A": [[0.99, 2.22, 7.24], [2.99, 0.53, 8.12], [2.99, 5.28, 8.06], [1.0, 10.08, 9.24], [0.99, 4.04, 9.31], [2.99, 7.88, 10.22], [2.99, 1.49, 10.5], [0.99, 6.42, 11.33], [0.99, 11.21, 11.57], [2.99, 9.39, 12.39], [1.0, 3.57, 13.35], [2.99, 5.38, 14.13], [2.99, 0.63, 14.34], [1.0, 7.3, 15.23], [1.0, 2.0, 15.51], [2.99, 9.64, 16.23], [2.99, 4.33, 16.51], [1.0, 11.0, 17.4], [1.0, 6.26, 17.61], [2.99, 8.07, 18.39], [1.0, 2.25, 19.35], [2.99, 0.44, 20.12], [2.99, 5.18, 20.34], [1.0, 10.15, 21.23], [1.0, 3.82, 21.51], [2.99, 7.81, 22.23], [2.99, 1.49, 22.51], [1.0, 6.45, 23.4], [1.0, 11.2, 23.61], [2.99, 9.39, 24.39], [0.97, 3.66, 25.32], [2.83, 5.63, 26.19], [2.87, 0.65, 26.31], [0.91, 7.18, 27.31], [0.94, 2.23, 27.48], [2.82, 10.2, 28.04], [3.0, 4.32, 28.51], [0.88, 11.16, 29.6], [1.39, 5.83, 30.05], [2.91, 8.06, 30.25], [4.99, 2.22, 7.24], [6.98, 0.53, 8.12], [6.98, 5.28, 8.06], [4.99, 10.08, 9.24], [4.98, 4.04, 9.31], [6.98, 7.88, 10.22], [6.98, 1.49, 10.5], [4.99, 6.42, 11.33], [4.98, 11.21, 11.57], [6.99, 9.39, 12.39], [4.99, 3.57, 13.35], [6.99, 5.38, 14.13], [6.99, 0.63, 14.34], [4.99, 7.3, 15.23], [4.99, 2.0, 15.51], [6.99, 9.64, 16.23], [6.99, 4.33, 16.51], [4.99, 11.0, 17.4], [4.99, 6.26, 17.61], [6.99, 8.07, 18.39], [4.99, 2.25, 19.35], [6.99, 0.44, 20.12], [6.99, 5.18, 20.34], [4.99, 10.15, 21.23], [4.99, 3.82, 21.51], [6.99, 7.81, 22.23], [6.99, 1.49, 22.51], [4.99, 6.45, 23.4], [4.99, 11.2, 23.61], [6.99, 9.39, 24.39], [4.9, 3.62, 25.24], [6.99, 5.58, 26.2], [6.96, 0.66, 26.37], [4.98, 7.36, 27.27], [5.04, 2.27, 27.38], [6.87, 10.1, 28.19], [6.89, 4.17, 28.44], [4.82, 11.19, 29.49], [5.1, 6.56, 29.73], [6.92, 8.26, 30.47], [2.83, 3.78, 50.38], [6.7, 3.18, 50.16], [0.42, 1.12, 50.18], [4.76, 4.51, 49.62], [2.68, 1.74, 49.71], [6.78, 1.52, 49.38], [0.85, 4.55, 49.74], [5.02, 6.88, 49.76], [6.99, 5.55, 48.58], [2.28, 5.57, 48.14], [6.9, 2.2, 47.69], [2.06, 2.8, 47.68], [4.45, 3.95, 47.39], [0.77, 6.89, 46.75], [6.69, 4.32, 46.73], [2.67, 4.34, 46.75], [4.71, 1.79, 46.45], [0.89, 4.64, 46.05], [3.3, 5.91, 45.74], [6.26, 6.17, 45.49], [3.09, 3.3, 45.14], [6.12, 3.01, 44.87], [0.5, 1.72, 44.59], [4.65, 4.66, 44.04], [2.7, 1.41, 43.95], [6.69, 1.41, 43.95], [0.75, 3.97, 43.86], [4.9, 6.91, 43.31], [7.26, 5.62, 43.03], [2.3, 5.33, 42.76], [7.1, 2.42, 42.38], [2.14, 2.71, 42.11], [4.51, 4.0, 41.83], [0.67, 6.88, 41.29], [6.71, 4.32, 41.19], [2.71, 4.32, 41.19], [4.76, 1.75, 41.1], [0.92, 4.63, 40.56], [3.29, 5.92, 40.28], [6.31, 6.21, 40.01], [3.13, 3.3, 39.62], [6.15, 3.01, 39.35], [0.53, 1.72, 39.07], [4.68, 4.66, 38.53], [2.73, 1.41, 38.44], [6.72, 1.41, 38.44], [0.78, 3.97, 38.34], [4.93, 6.91, 37.8], [7.29, 5.62, 37.52], [2.34, 5.33, 37.25], [7.22, 2.45, 36.92], [2.22, 2.69, 36.58], [4.54, 3.98, 36.31], [0.71, 6.92, 35.83], [6.73, 4.27, 35.73], [2.77, 4.34, 35.66], [4.55, 1.75, 35.68], [0.96, 4.66, 35.08], [3.32, 5.95, 34.85], [6.52, 6.32, 34.8], [3.13, 3.29, 34.07], [6.53, 3.2, 33.75], [0.46, 1.7, 32.73], [4.8, 4.27, 32.65], [2.83, 1.18, 32.7], [6.65, 1.32, 33.05], [0.7, 3.99, 32.96], [4.93, 6.75, 32.58], [7.15, 5.51, 32.21], [2.32, 5.07, 31.7], [2.83, 9.59, 50.38], [6.7, 9.0, 50.16], [0.42, 6.94, 50.18], [4.76, 10.33, 49.62], [2.68, 7.56, 49.71], [6.78, 7.33, 49.38], [0.85, 10.37, 49.74], [5.02, 1.06, 49.76], [6.99, 11.37, 48.58], [2.28, 11.39, 48.14], [6.9, 8.02, 47.69], [2.06, 8.61, 47.68], [4.45, 9.77, 47.39], [0.77, 1.07, 46.75], [6.69, 10.13, 46.73], [2.67, 10.16, 46.75], [4.71, 7.61, 46.45], [0.89, 10.46, 46.05], [3.3, 0.09, 45.74], [6.26, 0.36, 45.49], [3.09, 9.12, 45.14], [6.12, 8.83, 44.87], [0.5, 7.54, 44.59], [4.65, 10.48, 44.04], [2.7, 7.22, 43.95], [6.69, 7.22, 43.95], [0.75, 9.79, 43.86], [4.9, 1.09, 43.31], [7.26, 11.44, 43.03], [2.3, 11.15, 42.76], [7.1, 8.24, 42.38], [2.14, 8.53, 42.11], [4.51, 9.82, 41.83], [0.67, 1.06, 41.29], [6.71, 10.13, 41.19], [2.71, 10.13, 41.19], [4.76, 7.57, 41.1], [0.92, 10.45, 40.56], [3.29, 0.1, 40.28], [6.31, 0.39, 40.01], [3.13, 9.12, 39.62], [6.15, 8.83, 39.35], [0.53, 7.54, 39.07], [4.68, 10.48, 38.53], [2.73, 7.22, 38.44], [6.72, 7.22, 38.44], [0.78, 9.79, 38.34], [4.93, 1.09, 37.8], [7.29, 11.44, 37.52], [2.34, 11.15, 37.25], [7.12, 8.29, 36.88], [2.16, 8.56, 36.62], [4.54, 9.9, 36.28], [0.77, 0.99, 35.92], [6.7, 10.16, 35.56], [2.75, 10.14, 35.6], [4.73, 7.65, 35.62], [0.93, 10.45, 34.96], [3.17, 0.18, 34.79], [6.44, 0.71, 34.75], [3.2, 9.0, 34.17], [6.15, 8.78, 33.77], [0.54, 7.6, 33.36], [4.66, 9.84, 32.28], [2.72, 7.0, 32.97], [6.71, 7.04, 33.15], [0.82, 9.95, 32.64], [5.08, 1.8, 32.21], [6.72, 11.28, 32.34], [2.72, 10.83, 32.04]], "largest_force_eV_per_A": 0.014}, "run_times": ["structure search with the learned potential PET-MAD and D3 (220 atoms): 604 s on 16 vCPUs (AMD EPYC).", "r²SCAN+rVV10 potentials and edges of a bulk crystal in our DFT code, 2 runs (20 atoms): 10 to 27 s each on 16 vCPUs (AMD EPYC, Intel Xeon).", "HSE06 band edges of a bulk crystal in our DFT code (20 atoms): 43 s on 16 vCPUs (AMD EPYC).", "HSE06 band edges of a bulk crystal in our DFT code (20 atoms): 14 s on 60 vCPUs (Intel Xeon).", "r²SCAN+rVV10 relaxation of a slab in our DFT code, 5 runs (80 to 220 atoms): 75 to 1,364 s each on 16 vCPUs (AMD EPYC, Intel Xeon).", "r²SCAN+rVV10 single point of a slab in our DFT code, 5 runs (80 to 220 atoms): 68 to 901 s each on 16 vCPUs (AMD EPYC, Intel Xeon)."]}